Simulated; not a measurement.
{"formula": "Eu2ZnAl7", "space_group": "P4mm", "property": "magnetic ground state among collinear orders", "method": {"name": "r²SCAN", "program": "dft", "known_error": "On compounds whose moments are Eu's in our tests, it told rightly whether a magnet has a net moment or is an antiferromagnet in 40 of 65, gave a net moment to 25 of the 51 antiferromagnets, and gave moments to all 6 that have no magnetic order. Its competing phases and elements may have used any of our builds. Put on one zero, their energies agreed within 0.13 meV per atom in nine of ten, but about one magnetic run in fifty ended in another state."}, "notes": ["The moments are spins alone, and a site's is that within a sphere whose radius is about 0.4 of its atom's shortest bond.", "A label such as Eu1 counts that element's sites, in the structure's order.", "The polarisation is averaged over about 0.1 eV.", "Eu's filled 4f levels lie too high, and can add states of one spin at the Fermi level, so the polarisation may be far too large.", "r²SCAN puts Eu's filled 4f levels too high, which narrows the gap of a compound of divalent Eu or closes it, and its volume can be 5% too small.", "r²SCAN can choose the wrong magnetic order in a metal."], "caution": "Some of these results are doubtful; see the notes after them.", "values": {"magnetic_order": "ferromagnetic", "kind_of_order_is_decided_in_this_method": true, "net_moment_μB_per_formula_unit": 13.95, "magnetisation_T": 0.8, "site_moments_μB": {"Eu1": 6.83, "Eu2": 6.81, "Al5": -0.03}, "spin_polarisation_at_fermi_level_percent": 22, "list_of_orders": [{"order": "parallel spins", "energy_meV_per_magnetic_atom": 0}, {"order": "spins opposed in none of the Eu1–Eu1 pairs at 4.27 Å, all of the Eu2–Eu2 pairs at 4.27 Å and half of the Eu1–Eu2 pairs at 6.37 Å", "energy_meV_per_magnetic_atom": 8.2}, {"order": "spins opposed in all of the Eu1–Eu1 pairs at 4.27 Å, none of the Eu2–Eu2 pairs at 4.27 Å and half of the Eu1–Eu2 pairs at 6.37 Å", "energy_meV_per_magnetic_atom": 8.8}]}, "structure": {"cell": {"a": 4.267, "c": 11.218}, "sites": [["Eu", "1a", 0, 0, 0], ["Eu", "1b", 0.5, 0.5, 0.5001], ["Zn", "1a", 0, 0, 0.3856], ["Al", "1a", 0, 0, 0.6054], ["Al", "1b", 0.5, 0.5, 0.1144], ["Al", "1b", 0.5, 0.5, 0.887], ["Al", "2c", 0.5, 0, 0.2559], ["Al", "2c", 0.5, 0, 0.7473]], "relaxed_in": "r²SCAN", "starting_structure": "a guess, made by putting other elements into another crystal's structure, and relaxing or resizing it with learned potentials"}, "ground_state": {"method": "r²SCAN", "program": "dft", "energy_above_hull_meV_per_atom": 0}, "notes_on_the_results": {"notes": ["By their coarse meshes of k-points, the list's energies can be several meV off.", "This is the lowest state found from eight collinear starts. The list's distances and energies, per Eu, are from rougher runs with fewer k-points, on the structure relaxed from parallel spins. With the full k-points, and relaxed only where that promised a gain, the best other state (spins opposed in all of the Eu1–Eu1 pairs at 4.27 Å, all of Eu2–Eu2 at 4.27 Å and half of Eu1–Eu2 at 6.37 Å) lies 6.1 meV per Eu higher. The list leaves out further states, from +9.0 up."]}}